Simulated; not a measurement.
{"formula": "LaPt5Sn2", "space_group": "Immm", "property": "Bader charges", "method": {"name": "r²SCAN, with Bader's analysis of the density", "program": "our DFT code", "known_error": "In our tests on over 100 crystals, our DFT code's and VASP's mean charges of an element differed by 0.01 e in the median, and by about 0.3 e at most, in perchlorates, where our DFT code's match a calculation with all the electrons."}, "notes": ["Sites are numbered by element in the order of the structure's list, and are given only where an element's atoms differ by 0.05 e or more.", "A Bader charge is not an oxidation state: in a salt it's usually smaller, and in an alloy it also counts how the atoms share the space.", "Our own script averages the atoms' charges, and gives any maximum of the density on a bond between two like atoms of a non-metal or metalloid to those atoms.", "Electrons between the atoms, as in an electride, count as an atom's unless the density has a maximum there.", "The values leave out spin–orbit coupling."], "structure": {"cell": {"a": 4.07, "b": 7.138, "c": 10.995}, "sites": [["La", "2a", 0, 0, 0], ["Pt", "2d", 0.5, 0, 0.5], ["Pt", "8l", 0, 0.1984, 0.374], ["Sn", "4j", 0.5, 0, 0.2572]], "relaxed_in": "r²SCAN", "starting_structure": "a guess, made by putting other elements into a known structure and scaling its cell"}, "values": {"mean_charges_e": {"La": 1.72, "Pt": -0.68, "Sn": 0.85}, "charges_of_unlike_sites_e": {"Pt1": -0.41, "Pt2": -0.75}, "mean_basin_volumes_Å3": {"La": 21.2, "Pt": 20.9, "Sn": 16.9}}, "ground_state": {"method": "r²SCAN", "program": "our DFT code", "energy_above_hull_meV_per_atom": 149, "magnetic_order": "none"}, "run_times": {"this_property": ["Our DFT code, r²SCAN single point with Bader charges (8 atoms, 540 k-points): 31 s on 4 vCPUs (AMD EPYC)."]}}